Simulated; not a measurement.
{"property": "nucleation of a metal on a surface: a small cluster, flat against heaped", "metal": "Ta", "atoms": 3, "substrate": "Ir(111)", "series": ["Ta clusters on Ir(111), by the number of atoms", "Clusters of 3 atoms on Ir(111), by the metal", "Clusters of 3 Ta atoms, by the substrate"], "slab": "The slab was cut from the bulk crystal, and its lowest 32 atoms are held. Its cell has 64 atoms.", "method": "Plane-wave PAW DFT, with a dipole correction, a 3×3 k-mesh and 0.15 eV of Gaussian smearing, from which the energies are extrapolated to none. r²SCAN+rVV10 (cutoff 570 eV) chose the structures. RPBE (420 eV) and PBEsol (420 eV) relaxed those again wherever they give a value, with no wider search. Each of these has its own lattice constant. In the DFT code each final energy had a search for lower electronic states with collinear spins, which doesn't try every magnetic order. There is no spin–orbit, zero-point or thermal term, and no vibrations were calculated. The free atom is in each method's lowest state, which needn't be the real atom's.", "search": "The learned potentials PET-MAD-S v1.6.0 and PET-OMat-S v1.0.0 (with D3) relaxed 200 random, grown and altered starts, and any that split or came within 4.3 Å of its periodic image was dropped. r²SCAN+rVV10 at 450 eV on a 2×2 k-mesh shifted off Γ began to relax 9 of their low structures, and went on with 4, of which 2 had the full settings. A potential also chose some of the relaxations' steps, but every structure here ends on DFT's own forces (at most 0.06 eV/Å, or 0.08 in the other relaxed methods).", "definitions": "A cluster is heaped if an atom sits on top of others, or stands over 1.2 Å above one and clearly further from the slab, so an upright one counts. Any other is called flat, and can be tilted, puckered or even three-dimensional. Either may be a saddle. One under which a bond of the slab has parted counts apart, as reacted. Reactions, alloying and defects weren't searched for. But for their difference, the energies are of the lower of flat and heaped, and a positive binding is a gain.", "known_errors": "This method missed our own marks against measurements. In r²SCAN+rVV10, dimers' binding on metals had a median error of 47% (0.09 eV; always guessing the measured median gives 34%), too strong in 6 of 14, with the right sign in 10 of 11 changes over 0.1 eV. Lone atoms' binding, nearly all on metals, had a median error of 26% (0.53 eV; always guessing the measured median gives 15%), too strong in 21 of 26, with the right sign in 48 of 62 changes over 0.1 eV. Whether the flat cluster of six is the lower gave the observed wetting in 50 of 59 pairs, and wrongly said 'wets' in 9 and 'does not wet' in 0, while guessing that metals alone are wetted gets 50. No nitride, silica or passivated face was among these. A search of twice the effort from another seed, on 25 random pairs of this sort, ended over 0.1 eV lower for 8 of 129 structures and as much higher for 1 (by at most 1.2 eV, or 11% of that one's binding against free atoms). It found 6 forms that the first hadn't, and missed 3. With a denser mesh (and a metal one layer thicker) or a wider sheet, the binding per atom of 12 clusters of four against free atoms moved by at most 0.09 eV (2%). Heaped less flat moved by at most 0.11 eV (10% of its mean size), but for one case whose new search missed the lowest heap, by 2.0 eV.", "energies_eV": {"binding per atom, against lone adatoms": {"r²SCAN+rVV10": -0.34, "RPBE": -0.36, "PBEsol": -0.35}, "binding of the last atom, against a lone adatom": {"r²SCAN+rVV10": -0.48, "RPBE": -0.57, "PBEsol": -0.53}, "energy per atom over the bulk metal": {"r²SCAN+rVV10": 0.31, "RPBE": 0.39, "PBEsol": 0.48}, "binding per atom, against free atoms": {"r²SCAN+rVV10": 7.99, "RPBE": 7.08, "PBEsol": 8.45}}, "agreement_on_the_sign": {"binding per atom, against lone adatoms": "all 3 methods agree"}, "forms_not_found": {"heaped": "Of the heaped structures that r²SCAN+rVV10 followed, 1 became flat."}, "structures_in_r²SCAN+rVV10": {"surface_cell_ang": [[10.84, 0.0], [5.42, 9.39]], "flat": {"shape": "planar", "raised_atoms": 0, "distances_between_neighbours_ang": [2.85, 2.85, 2.85], "each_atom's_nearest_in_the_slab_ang": ["Ir 2.50, Ir 2.50, Ir 2.50", "Ir 2.50, Ir 2.50, Ir 2.50", "Ir 2.50, Ir 2.50, Ir 2.50"], "heights_over_the_clean_slab's_highest_atom_but_H_ang": [2.03, 2.03, 2.03], "largest_move_of_a_slab_atom_but_H_ang": 0.16, "bader_charge_e": 2.74, "atoms'_Hirshfeld_moments_muB": [0.8, 0.8, 0.8], "moment_of_the_cell_muB": 2.6, "work_function_eV": 3.85, "binding_within_the_cluster_lifted_off_and_frozen_eV": 7.08, "binding_of_that_frozen_cluster_to_the_slab_eV": 16.9, "distance_to_its_periodic_image_ang": 8.0, "atoms_from_its_middle_ang": ["Ta 1.42 0.82 0.00", "Ta 0.00 -1.64 0.00", "Ta -1.42 0.82 0.00"], "nearest_slab_atoms_ang": ["Ir 1.42 -0.82 -1.89", "Ir -1.42 -0.82 -1.89", "Ir 0.00 1.64 -1.89", "Ir -2.79 1.61 -1.95", "Ir 2.79 1.61 -1.95", "Ir 0.00 -3.22 -1.94"]}}, "lone_adatom": {"binding_against_the_free_atom_eV": {"r²SCAN+rVV10": 8.33, "RPBE": 7.45, "PBEsol": 8.81}, "in_r²SCAN+rVV10": {"each_atom's_nearest_in_the_slab_ang": ["Ir 2.39, Ir 2.39, Ir 2.39"], "heights_over_the_clean_slab's_highest_atom_but_H_ang": [1.81], "largest_move_of_a_slab_atom_but_H_ang": 0.15, "bader_charge_e": 1.23, "atoms'_Hirshfeld_moments_muB": [0.0], "moment_of_the_cell_muB": 0.0, "work_function_eV": 4.38}}, "free_atom's_unpaired_electrons": {"r²SCAN+rVV10": 3.0, "RPBE": 3.0, "PBEsol": 3.0}, "bulk_metal_cohesive_energy_eV": {"r²SCAN+rVV10": 8.3, "RPBE": 7.48, "PBEsol": 8.93}, "clean_slab_in_r²SCAN+rVV10": {"work_function_eV": 5.57}, "other_runs": "Those of the lone adatom, the clean slab and the other references are in this pair's record of two atoms, and each smaller cluster's in its own.", "run_times": ["search for a cluster's structures on the learned potential PET-MAD-S v1.6.0 (67 atoms): 347 s on 8 vCPUs (Intel Xeon).", "search for a cluster's structures on the learned potential PET-OMat-S v1.0.0 (67 atoms): 165 s on 8 vCPUs (Intel Xeon).", "r²SCAN+rVV10 points of a first look at a cluster (first steps chosen on PET-MAD-S v1.6.0, corrected to them), in the DFT code, 4 runs (67 atoms): 97 to 304 s each on 8 vCPUs (AMD EPYC, Intel Xeon).", "r²SCAN+rVV10 points of a first look at a cluster (first steps chosen on PET-OMat-S v1.0.0, corrected to them), in the DFT code, 5 runs (67 atoms): 122 to 168 s each on 8 vCPUs (AMD EPYC 9755, Intel Xeon).", "r²SCAN+rVV10 points that relax a cluster (first steps chosen on PET-OMat-S v1.0.0, corrected to them), in the DFT code (67 atoms): 690 s on 8 vCPUs (Intel Xeon).", "r²SCAN+rVV10 points that relax a cluster, with the search for lower states (first steps chosen on PET-MAD-S v1.6.0, corrected to them), in the DFT code (67 atoms): 811 s on 16 vCPUs (AMD EPYC).", "r²SCAN+rVV10 points that relax a cluster, with the search for lower states (first steps chosen on PET-OMat-S v1.0.0, corrected to them), in the DFT code (67 atoms): 4,372 s on 16 vCPUs (Intel Xeon 6975P-C).", "RPBE points that relax a cluster, with the search for lower states (first steps chosen on PET-OMat-S v1.0.0, corrected to them), in the DFT code (67 atoms): 650 s on 16 vCPUs (AMD EPYC).", "PBEsol points that relax a cluster, with the search for lower states (first steps chosen on PET-OMat-S v1.0.0, corrected to them), in the DFT code (67 atoms): 484 s on 16 vCPUs (Intel Xeon).", "r²SCAN+rVV10 single points of a cluster lifted off its slab, with the search for lower states, in the DFT code (3 atoms): 169 s on 8 vCPUs (AMD EPYC)."]}